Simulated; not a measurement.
{"material": "Fd-3m ZrW₂(100) on P-31m CaSb₂O₆(10-12)", "family": "metals on semiconductors and insulators", "design": {"substrate": "CaSb2O6", "film": "ZrW2", "fit": 1}, "method": "One abrupt interface between two stoichiometric slabs in vacuum, at 0 K, with the film strained to the substrate. Indices are on the axes of each space group's standard setting. Each crystal was relaxed beforehand in r²SCAN+rVV10 in VASP. The learned potential PET-MAD ranked its faces and endings, and with D3 chose the arrangement, and but for magnetic metals and some other magnets set the film's thinning and inner displacements and each slab's far face, which DFT holds as they are. r²SCAN+rVV10 in our DFT code (PAW, 480 eV, dipole correction) relaxed up to 6 Å on each side of the interface, and the same atoms of each slab alone, for up to three pairs of endings. The values are those of the pair with the highest work of separation less the cost of its two cuts, which is the potential's less what the bare slabs gain in DFT. Band edges are those of the unstrained bulk crystals in HSE06, plus any spin–orbit shift from r²SCAN in VASP, lined up by the atoms' potentials in each slab's middle, and followed to the interface along any field there.", "check_against_measurements": {"summary": "The barriers were compared with published measurements on 249 pairs, whatever face was measured and with a pair's two barriers related by its measured gap, and were 0.45 eV off for electrons and 0.53 for holes (root mean square), with the largest misses on wide gaps. Their differences between two substrates under one metal beat predicting none, though for electrons only narrowly without the gaps of over 5 eV, but those between two metals on one substrate didn't: they were 0.44 eV off against 0.38, though 70% of those measured at 0.2 eV or more had the right sign. The works were compared with those of 62 pairs, mostly from liquid drops on ceramics or glass and then raised by 28% (the median by which the solid metals' calculated surface energies exceed their liquids' measured surface tensions), and were 0.76 J/m² too high on average, most of all on nitrides, SiC and diamond, and their differences were worse than predicting none (1.04 against 0.54 J/m²). The dipole is unchecked. Where two metals' barriers were calculated to differ by 0.65 eV or more, the measured difference was typically a third of that, so a ranking of metals is the calculation's, and may not hold in real contacts. The 25 electron barriers that were calculated at 0.6 eV or less, with 1.5 eV or more for holes, were 0.5 eV too low on average. About a fifth of the library was added after this comparison: most of its magnets, ordered alloys and semimetals, every crystal of over 24 atoms, and those with Pr, Nd or a noble gas. Eleven electron barriers with those metals, seven of them Cr's, were then 0.77 eV off, or 0.43 without Cr on BN, which was 2.2 eV too low. Three more were stopped unfinished.", "properties": {"electron barrier": {"bar": "missed, with an error in a change of substrate of 0.63 eV, against a bar of 0.40 and 1.31 for predicting no change", "least_change_taken_as_resolved": "0.65 eV"}, "hole barrier": {"bar": "missed, with an error in a change of substrate of 0.80 eV, against a bar of 0.40 and 1.71 for predicting no change", "least_change_taken_as_resolved": "0.8 eV"}}, "failed": {"a barrier's change between two metals on one substrate": "an error of 0.44 eV, against a bar of 0.40 and 0.38 for predicting no change", "work of separation": "an error in a change of 1.04 J/m², against a bar of 0.45 and 0.54 for predicting no change"}}, "known_limit": "Against measurements of liquid metals on crystals with a gap, this method's works of separation did worse than predicting no change. They are those of ideal, clean faces, and can be many times the measured ones, above all on diamond, SiC and nitrides.", "warnings": ["Nothing tests how far the two crystals would react in time, or whether this interface could be grown. Other faces, endings or oxygen contents can give very different values."], "caution": "Some of these results are doubtful; see the notes after them.", "substrate": {"formula": "CaSb2O6", "space_group": "P-31m", "lattice_lengths_A": [5.253, 5.253, 4.989], "face": "(10-12)", "cells_in_the_ending": 1, "outer_planes_before_relaxing": "SbO, O₂ at 0.7 Å, CaO at 1.0 Å, O at 1.4 Å (the cut goes through a plane of SbO₂, and leaves it partly filled, with SbO)", "on_the_relaxed_bare_face": "each element's outermost atom lies at a depth of 0.0 Å for O, 0.8 Å for Sb and 1.2 Å for Ca", "hse06_gap_eV": 4.8, "r2scan_rvv10_gap_without_spin_orbit_coupling_eV": 3.64, "spin_orbit_coupling_included": true, "bare_ionisation_energy_eV": 8.83, "bare_electron_affinity_eV": 4.03}, "film": {"formula": "ZrW2", "space_group": "Fd-3m", "lattice_lengths_A": [7.607, 7.607, 7.607], "face": "(100)", "cells_in_the_ending": 1, "outer_planes_before_relaxing": "W₂, Zr at 1.0 Å, W₂ at 1.9 Å, Zr at 2.9 Å", "on_the_relaxed_bare_face": "each element's outermost atom lies at a depth of 0.0 Å for W and 0.8 Å for Zr", "note": "The lattice lengths are the unstrained crystal's, and the bare levels the strained film's.", "bare_work_function_eV": 4.22}, "fit": "2 cells of ZrW₂(100) on 1 of CaSb₂O₆(10-12), with [011] along [1-210], in 54.5 Å² and 123 atoms; the film is strained by −2.3% and −3.5% in the plane and +2.8% along its normal", "values": {"electron_barrier_eV": 0.41, "hole_barrier_eV": 4.4, "work_of_separation_J_per_m2": 3.91, "shortest_distance_across_A": 1.98, "interface_dipole_eV": -0.21}, "standard_errors": {}, "definitions": {"electron_barrier_eV": "The substrate's conduction edge less the Fermi level.", "hole_barrier_eV": "The Fermi level less the substrate's valence edge.", "work_of_separation_J_per_m2": "The energy to part the interface into two relaxed slabs, with the film still strained.", "shortest_distance_across_A": "The shortest distance between an atom of the substrate and one of the film.", "interface_dipole_eV": "How far joining raises the film's levels against the substrate's, from where a common vacuum level puts them."}, "search": ["the learned potential PET-MAD, with D3's dispersion, relaxed 32 placings of 2 pairs of endings, and has a work of separation of 3.86 J/m² for this one", "CaSb₂O₆ ends, before relaxing and in one cell of its face, in SbO, O₂ at 0.7 Å, CaO at 1.0 Å, O at 1.4 Å (the cut goes through a plane of SbO₂, and leaves it partly filled, with SbO)", "ZrW₂ ends, before relaxing and in one cell of its face, in W₂, Zr at 1.0 Å, W₂ at 1.9 Å, Zr at 2.9 Å"], "other_endings": ["in the same DFT with ZrW₂ ending in Zr, W₂ at 1.0 Å, Zr at 1.9 Å, W₂ at 2.9 Å, which ranks 0.45 J/m² behind: electron barrier 0.22 eV, hole barrier 4.58 eV, dipole −0.39 eV and work of separation 3.48 J/m², with a bare work function of 3.86 eV for ZrW₂ and W–O nearest across (its joined cell's furthest atom, of O, moved 2.43 Å; less sure, for charge in r²SCAN's own bands, a rearranged joined cell and the start of a reaction or of mixing)"], "bonding": "shortest distance across 1.98 Å (W–O, the film's atom first); contacts within 1.17 times their covalent radii and 0.7 Å of both atoms' shortest: W–O 12.8 per nm² at 1.98–2.31 Å, Zr–O 3.7 per nm² at 2.17–2.23 Å, W–Sb 3.7 per nm² at 2.89 Å", "structure": {"cell_A": [[5.253, 0.0, 0.0], [0.0, 10.377, 0.0], [0.0, 0.0, 46.08]], "symbols": "O Sb O O Ca O O Sb O O Sb O O Ca O O Sb O O Sb O O Ca O O Sb O O Sb O O Ca O O Sb O O Sb O O Ca O O Sb O O Sb O O Ca O O Sb O O Sb O O Ca O O Sb O O Sb O O Ca O O Sb O O Sb O O Ca O O Sb O Zr W W Zr W W Zr W W Zr W W Zr W W Zr W W Zr W W Zr W W Zr W W Zr W W Zr W W Zr W W Zr W W Zr W W", "substrate_atoms": 81, "positions_from_the_learned_potential_A": [[0.46, 4.65, 6.51], [0.31, 2.86, 7.28], [4.8, 1.28, 6.67], [3.6, 6.51, 7.28], [5.19, 9.67, 7.7], [1.99, 2.41, 7.88], [0.93, 7.49, 7.83], [5.2, 5.73, 8.12], [4.58, 3.85, 8.66], [3.24, 9.0, 8.69], [2.6, 7.09, 8.87], [1.62, 5.38, 9.17], [0.94, 0.02, 9.6], [2.64, 3.29, 9.8], [4.27, 6.44, 9.78], [3.6, 1.06, 10.16], [2.62, 9.73, 10.45], [1.91, 7.88, 10.6], [0.7, 2.53, 10.99], [5.24, 0.68, 11.22], [4.28, 9.32, 11.47], [3.61, 4.02, 11.79], [5.24, 7.16, 11.87], [1.66, 0.02, 12.09], [0.97, 5.05, 12.36], [5.25, 3.34, 12.67], [4.56, 1.48, 12.89], [3.32, 6.52, 13.17], [2.63, 4.67, 13.4], [1.66, 2.95, 13.7], [0.97, 7.99, 13.97], [2.63, 0.81, 14.12], [4.29, 4.01, 14.28], [3.59, 9.04, 14.55], [2.63, 7.33, 14.85], [1.93, 5.47, 15.08], [0.69, 0.13, 15.36], [0.0, 8.66, 15.58], [4.29, 6.94, 15.89], [3.59, 1.6, 16.16], [5.25, 4.8, 16.31], [1.66, 7.99, 16.46], [0.97, 2.66, 16.74], [5.25, 0.94, 17.04], [4.56, 9.46, 17.27], [3.32, 4.12, 17.54], [2.63, 2.27, 17.77], [1.66, 0.55, 18.07], [0.97, 5.59, 18.35], [2.63, 8.79, 18.5], [4.29, 1.61, 18.65], [3.59, 6.64, 18.92], [2.63, 4.93, 19.23], [1.93, 3.07, 19.46], [0.69, 8.11, 19.73], [0.0, 6.26, 19.96], [4.29, 4.54, 20.26], [3.57, 9.59, 20.52], [0.01, 2.43, 20.6], [1.66, 5.62, 20.86], [0.92, 0.28, 21.13], [5.23, 8.91, 21.39], [4.53, 7.08, 21.65], [3.33, 1.76, 21.86], [2.61, 10.28, 22.09], [1.61, 8.61, 22.52], [0.92, 3.18, 22.75], [2.55, 6.48, 22.96], [4.23, 9.56, 23.01], [3.53, 4.36, 23.3], [2.63, 2.61, 23.5], [2.02, 0.73, 23.81], [0.75, 5.74, 24.12], [5.23, 4.06, 24.31], [4.29, 2.25, 24.58], [2.97, 7.28, 25.48], [0.02, 0.17, 24.74], [1.67, 3.16, 25.25], [1.55, 10.12, 26.42], [0.28, 7.32, 26.5], [4.27, 4.49, 26.14], [2.87, 2.19, 39.57], [0.24, 3.49, 38.82], [0.24, 0.88, 38.82], [2.86, 4.78, 37.83], [4.17, 2.19, 36.88], [1.55, 2.18, 36.88], [0.23, 4.78, 35.9], [2.86, 0.88, 34.92], [2.86, 3.49, 34.93], [0.23, 2.19, 33.95], [1.54, 4.78, 32.97], [4.17, 4.78, 32.97], [2.86, 2.19, 32.0], [0.22, 3.49, 31.01], [0.25, 0.88, 31.04], [2.85, 4.77, 29.98], [4.19, 2.22, 29.12], [1.55, 2.19, 29.1], [0.21, 4.7, 28.02], [2.94, 0.91, 27.28], [2.68, 3.43, 27.01], [2.87, 7.37, 39.57], [0.24, 8.68, 38.82], [0.24, 6.07, 38.82], [2.86, 9.96, 37.83], [4.17, 7.37, 36.88], [1.55, 7.37, 36.88], [0.23, 9.97, 35.9], [2.86, 6.07, 34.92], [2.86, 8.67, 34.93], [0.23, 7.37, 33.95], [1.54, 9.97, 32.97], [4.17, 9.97, 32.97], [2.86, 7.37, 31.98], [0.23, 8.66, 31.0], [0.23, 6.08, 31.0], [2.87, 9.98, 30.02], [4.15, 7.33, 29.06], [1.57, 7.39, 29.08], [0.22, 9.99, 28.11], [2.9, 5.99, 27.04], [2.84, 8.62, 26.99]], "relaxed_positions_A": [[0.46, 4.65, 6.51], [0.31, 2.86, 7.28], [4.8, 1.28, 6.67], [3.6, 6.51, 7.28], [5.19, 9.67, 7.7], [1.99, 2.41, 7.88], [0.93, 7.49, 7.83], [5.2, 5.73, 8.12], [4.58, 3.85, 8.66], [3.24, 9.0, 8.69], [2.6, 7.09, 8.87], [1.62, 5.38, 9.17], [0.94, 0.02, 9.6], [2.64, 3.29, 9.8], [4.27, 6.44, 9.78], [3.6, 1.06, 10.16], [2.62, 9.73, 10.45], [1.91, 7.88, 10.6], [0.7, 2.53, 10.99], [5.24, 0.68, 11.22], [4.28, 9.32, 11.47], [3.61, 4.02, 11.79], [5.24, 7.16, 11.87], [1.66, 0.02, 12.09], [0.97, 5.05, 12.36], [5.25, 3.34, 12.67], [4.56, 1.48, 12.89], [3.32, 6.52, 13.17], [2.63, 4.67, 13.4], [1.66, 2.95, 13.7], [0.97, 7.99, 13.97], [2.63, 0.81, 14.12], [4.29, 4.01, 14.28], [3.59, 9.04, 14.55], [2.63, 7.33, 14.85], [1.93, 5.47, 15.08], [0.69, 0.13, 15.36], [0.0, 8.66, 15.58], [4.29, 6.94, 15.89], [3.59, 1.6, 16.16], [5.25, 4.8, 16.31], [1.66, 7.99, 16.46], [0.97, 2.66, 16.74], [5.25, 0.94, 17.04], [4.56, 9.46, 17.27], [3.32, 4.12, 17.54], [2.63, 2.27, 17.77], [1.66, 0.55, 18.07], [0.97, 5.59, 18.35], [2.63, 8.79, 18.5], [4.29, 1.61, 18.65], [3.59, 6.64, 18.92], [2.63, 4.93, 19.23], [1.93, 3.07, 19.46], [0.69, 8.11, 19.73], [0.0, 6.26, 19.96], [4.29, 4.54, 20.26], [3.57, 9.59, 20.5], [0.0, 2.43, 20.66], [1.66, 5.61, 20.84], [0.92, 0.27, 21.09], [5.23, 8.9, 21.39], [4.52, 7.08, 21.63], [3.31, 1.75, 21.84], [2.6, 10.28, 22.07], [1.61, 8.59, 22.49], [0.9, 3.13, 22.74], [2.59, 6.49, 23.08], [4.23, 9.56, 22.98], [3.53, 4.32, 23.29], [2.62, 2.6, 23.51], [2.0, 0.71, 23.78], [0.72, 5.71, 24.03], [5.23, 4.03, 24.32], [4.25, 2.22, 24.59], [2.98, 7.28, 25.5], [0.01, 0.17, 24.75], [1.67, 3.14, 25.22], [1.55, 10.18, 26.37], [0.28, 7.37, 26.48], [4.33, 4.47, 26.11], [2.88, 2.19, 39.57], [0.25, 3.5, 38.82], [0.25, 0.89, 38.82], [2.87, 4.78, 37.83], [4.19, 2.19, 36.88], [1.56, 2.19, 36.88], [0.24, 4.79, 35.89], [2.87, 0.89, 34.92], [2.87, 3.49, 34.92], [0.24, 2.19, 33.95], [1.56, 4.79, 32.97], [4.18, 4.79, 32.97], [2.87, 2.2, 32.0], [0.24, 3.49, 31.0], [0.25, 0.9, 31.03], [2.86, 4.78, 29.98], [4.21, 2.22, 29.06], [1.57, 2.21, 29.05], [0.22, 4.76, 28.0], [2.93, 0.89, 27.27], [2.69, 3.5, 27.02], [2.88, 7.38, 39.57], [0.25, 8.68, 38.82], [0.25, 6.08, 38.82], [2.87, 9.97, 37.83], [4.19, 7.38, 36.88], [1.56, 7.38, 36.88], [0.24, 9.97, 35.89], [2.87, 6.08, 34.92], [2.87, 8.68, 34.92], [0.24, 7.38, 33.95], [1.56, 9.97, 32.97], [4.18, 9.97, 32.97], [2.87, 7.38, 31.97], [0.23, 8.68, 30.99], [0.24, 6.08, 30.99], [2.87, 9.98, 30.02], [4.16, 7.35, 29.03], [1.57, 7.39, 29.07], [0.25, 9.99, 28.09], [2.89, 6.01, 27.06], [2.86, 8.66, 27.03]], "largest_force_eV_per_A": 0.054}, "notes_on_the_results": {"warnings": ["CaSb₂O₆'s bare levels, and so the dipole, are those of its partly filled plane, and may be far from a real surface's. So may the line-up, where the crystals hardly bond.", "The joined cell has rearranged, moving an atom of O in CaSb₂O₆ by 2.2 Å, and another search could end elsewhere.", "The crystals have begun to react or mix, and the values include that. These atoms have lost at least half of their shortest bonds to their own crystal, and are bonded to the other: 3 O of CaSb₂O₆ (from Sb to W) and 1 Sb of CaSb₂O₆ (from O to W)."]}, "run_times": ["structure search with the learned potential PET-MAD and D3 (123 atoms): 340 s on 16 vCPUs (Intel Xeon).", "r²SCAN+rVV10 potentials and edges of a bulk crystal in our DFT code (9 atoms): 4 s on 16 vCPUs (AMD EPYC).", "HSE06 band edges of a bulk crystal in our DFT code (9 atoms): 10 s on 16 vCPUs (AMD EPYC).", "r²SCAN+rVV10 relaxation of a slab in our DFT code, 5 runs (42 to 123 atoms): 48 to 485 s each on 16 vCPUs (AMD EPYC, Intel Xeon).", "r²SCAN+rVV10 single point of a slab in our DFT code, 5 runs (42 to 123 atoms): 35 to 580 s each on 16 vCPUs (AMD EPYC, Intel Xeon)."]}